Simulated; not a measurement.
{"title": "Ordered monolayers of R–NH₂ (R = octadecyl) on bare RuO₂(110)", "method": "Plane-wave PAW DFT in VASP 6.6.1, at 0 K with no vibrations. rev-vdW-DF2 relaxed the structures, and r²SCAN+rVV10, optB88-vdW and BEEF-vdW are single points on those. The three vdW-DFs use VASP's recommended PAW datasets at 500 eV, and r²SCAN+rVV10 harder ones at 600 eV. The single points have real-space projectors, a dipole correction and on a metal a finer mesh of k-points than the relaxations. Smearing is Gaussian, of 0.15 eV on a metal and otherwise 0.03, and energies are extrapolated to none. At each density, rigid molecules with extended chains were packed from random starts, the learned potential PET-MAD-S with D3 relaxed and varied the best of those, and DFT relaxed the lowest few. The free molecule is the lowest of up to four conformers, with its chain extended. A second search on the potential began from the lowest arrangements of the heads and their protons that it had found with ethyl tails.", "known_errors": "This kind of calculation missed our marks against measured monolayers, each of which was compared at its measured density, or else at the one with the lowest energy per molecule. For 33 layers the change of work function was off by 0.5 to 0.6 eV (69 to 87%, by the functional), mostly too negative, which is about as poor as guessing one value. Only 8 of those were measured from a clean face, and there rev-vdW-DF2 was off by 0.4 eV (56%). The tilts of 22 were off by 23° (109%), mostly too large. The thicknesses of 13 were off by 18%, and the densities of 18 by 19%, both mostly too small. The energies are unchecked. A second, harder search of 55 random layers found a packing over 0.1 eV lower for 3 of them, by up to 0.3 eV (16%). It moved their changes of work function, which depend strongly on the packing, by about 0.14 eV (12%) on average, and by up to 1.6 eV. Finer k-points moved 16 layers' energies by at most 0.02 eV (0.3% on average). The layer is a perfect crystal with at most three molecules in its cell, on a flat face. So small a cell can space the heads unevenly, which overstates a layer's crowding. A real layer has disordered chains, domains and pinholes, and may rebuild the face, as thiolates do on Cu, Ag and Au by binding adatoms. The search started from the stated form of the head, with acidic protons free to move, so another form may be lower. No barrier to forming the layer, or to its falling apart, was calculated. The energies leave out the entropy that a gas loses on binding, and any solvent, so they don't by themselves say which density forms. ", "face": {"name": "bare RuO₂(110)", "made": "The slab was cut from the bulk crystal, with 3 trilayers. The lowest is held at the bulk's places. It keeps the lattice constants of r²SCAN+rVV10, and was relaxed again in each layer's own cell.", "caveat": "This slab's lowest state is magnetic in r²SCAN+rVV10, and more weakly so in RPBE, which wasn't checked against a measurement. The values here are with no spin."}, "molecule": {"formula": "C₁₈H₃₉N", "smiles": "NCCCCCCCCCCCCCCCCCC", "R": "octadecyl"}, "equation": "R–NH₂ → RNH₂*", "notation": "* marks what is on the face, and a negative energy is downhill from the clean face and the gas. A tilt is from the face's normal, and the thickness runs from the clean face's highest atom to each molecule's highest, both other than H, and is averaged over the cell's molecules. The change of work function is that of the vacuum level over the face, against that under the slab.", "layers": [{"molecules_per_nm²": 5.1, "area_per_molecule_Å²": 19.6, "molecules_in_the_cell": 2, "k_points": "7×7", "energy_of_the_equation_per_molecule_eV": {"rev-vdW-DF2": -2.76, "r²SCAN+rVV10": -2.84, "optB88-vdW": -3.42, "BEEF-vdW": -2.0}, "energy_per_area_in_rev-vdW-DF2_eV_per_nm²": -14.1, "change_of_work_function_eV": {"rev-vdW-DF2": -2.31, "r²SCAN+rVV10": -2.23, "optB88-vdW": -2.3, "BEEF-vdW": -2.24}, "work_function_of_the_clean_slab_eV": {"rev-vdW-DF2": 5.68, "r²SCAN+rVV10": 5.61, "optB88-vdW": 5.75, "BEEF-vdW": 5.78}, "tilt_of_each_tail_degrees": [25, 26], "thickness_Å": 21.7, "gauche_bonds_within_the_cell's_tails": 0, "each_molecule's_bonds_to_the_face_Å": ["N–Ru 2.19", "N–Ru 2.35"], "packings_relaxed_with_the_potential": 239, "DFT's_other_packings_above_it_eV_per_molecule": [0.02, 0.07, 0.14], "doubts": ["Some of these results are doubtful; see the notes after them."], "notes_on_the_results": {"doubts": ["A run with spin in rev-vdW-DF2, on the relaxations' k-points, kept 1.1 μB a cell, which the values leave out."]}}, {"molecules_per_nm²": 3.4, "area_per_molecule_Å²": 29.4, "molecules_in_the_cell": 2, "k_points": "5×7", "energy_of_the_equation_per_molecule_eV": {"rev-vdW-DF2": -3.35, "r²SCAN+rVV10": -3.51, "optB88-vdW": -4.04, "BEEF-vdW": -2.5}, "energy_per_area_in_rev-vdW-DF2_eV_per_nm²": -11.4, "change_of_work_function_eV": {"rev-vdW-DF2": -1.92, "r²SCAN+rVV10": -1.87, "optB88-vdW": -1.91, "BEEF-vdW": -1.87}, "work_function_of_the_clean_slab_eV": {"rev-vdW-DF2": 5.68, "r²SCAN+rVV10": 5.61, "optB88-vdW": 5.75, "BEEF-vdW": 5.79}, "tilt_of_each_tail_degrees": [55, 55], "thickness_Å": 14.2, "gauche_bonds_within_the_cell's_tails": 0, "each_molecule's_bonds_to_the_face_Å": ["N–Ru 2.19", "N–Ru 2.18"], "packings_relaxed_with_the_potential": 240, "DFT's_other_packings_above_it_eV_per_molecule": [0.0, 0.02, 0.03], "doubts": ["Some of these results are doubtful; see the notes after them."], "notes_on_the_results": {"doubts": ["A run with spin in rev-vdW-DF2, on the relaxations' k-points, kept 1.6 μB a cell, which the values leave out."]}}, {"molecules_per_nm²": 2.55, "area_per_molecule_Å²": 39.2, "molecules_in_the_cell": 1, "k_points": "7×7", "energy_of_the_equation_per_molecule_eV": {"rev-vdW-DF2": -3.54, "r²SCAN+rVV10": -3.71, "optB88-vdW": -4.23, "BEEF-vdW": -2.74}, "energy_per_area_in_rev-vdW-DF2_eV_per_nm²": -9.0, "change_of_work_function_eV": {"rev-vdW-DF2": -1.78, "r²SCAN+rVV10": -1.76, "optB88-vdW": -1.79, "BEEF-vdW": -1.75}, "work_function_of_the_clean_slab_eV": {"rev-vdW-DF2": 5.67, "r²SCAN+rVV10": 5.6, "optB88-vdW": 5.75, "BEEF-vdW": 5.78}, "tilt_of_each_tail_degrees": [64], "thickness_Å": 10.9, "gauche_bonds_within_the_cell's_tails": 0, "each_molecule's_bonds_to_the_face_Å": ["N–Ru 2.16"], "packings_relaxed_with_the_potential": 240, "DFT's_other_packings_above_it_eV_per_molecule": [0.0, 0.05], "doubts": ["Some of these results are doubtful; see the notes after them."], "notes_on_the_results": {"doubts": ["A run with spin in rev-vdW-DF2, on the relaxations' k-points, kept 1.3 μB a cell, which the values leave out."]}}], "between_the_densities": {"molecules_per_nm²_with_the_lowest_energy_per_molecule": {"rev-vdW-DF2": 2.55, "r²SCAN+rVV10": 2.55, "optB88-vdW": 2.55, "BEEF-vdW": 2.55}, "one_density_is_within_0.05_eV_of_the_lowest_in_every_method": true, "energy_of_each_added_molecule_eV": {"from 2.55 to 3.40 per nm²": {"rev-vdW-DF2": -2.8, "r²SCAN+rVV10": -2.9, "optB88-vdW": -3.5, "BEEF-vdW": -1.8}, "from 3.40 to 5.10 per nm²": {"rev-vdW-DF2": -1.6, "r²SCAN+rVV10": -1.5, "optB88-vdW": -2.2, "BEEF-vdW": -1.0}}, "note": "An added molecule's energy is a small difference between two layers, which magnifies their errors several times."}, "structure_of_one_layer": {"molecules_per_nm²": 5.1, "cell_Å": [[5.139, -3.485, 0.0], [3.544, 5.227, 0.0], [0.0, 0.0, 54.0]], "atoms_Å": ["O 2.57 -1.74 1.00 held", "Ru 4.34 0.87 2.23 held", "Ru 3.85 -2.61 2.23 held", "O 6.32 1.02 2.23 held", "O 4.94 -1.02 2.23 held", "O 2.57 -1.74 3.46 held", "O 4.36 0.89 4.14", "Ru 2.58 -1.72 5.41", "Ru 3.07 1.76 5.37", "O 4.55 -1.58 5.36", "O 4.16 3.36 5.42", "O 4.34 0.87 6.62", "O 5.20 -3.39 7.32", "Ru 4.41 0.98 8.55", "Ru 1.33 -0.74 8.60", "O 3.79 2.86 8.50", "O 2.43 0.85 8.68", "O 5.08 -3.55 9.83", "O 0.00 -0.00 1.00 held", "Ru 1.77 2.61 2.23 held", "Ru 1.28 -0.87 2.23 held", "O 3.75 2.76 2.23 held", "O 2.37 0.73 2.23 held", "O 0.00 -0.00 3.46 held", "O 6.93 -0.85 4.14", "Ru 5.15 -3.47 5.39", "Ru 5.64 0.01 5.37", "O 1.98 0.16 5.36", "O 6.72 1.62 5.42", "O 6.93 -0.86 6.60", "O 2.64 -1.62 7.36", "Ru 6.96 -0.76 8.53", "Ru 3.94 -2.52 8.61", "O 6.37 1.12 8.50", "O 5.00 -0.91 8.65", "O 2.66 -1.60 9.74", "N 1.62 2.90 10.71", "C 1.45 1.69 11.57", "C 0.86 1.93 12.96", "C 1.78 2.63 13.96", "C 1.17 2.88 15.33", "C 2.16 3.55 16.29", "C 1.61 3.85 17.68", "C 2.65 4.51 18.58", "C 2.15 4.81 19.99", "C 3.21 5.46 20.88", "C 2.73 5.76 22.30", "C 3.80 6.40 23.18", "C 3.32 6.69 24.60", "C 4.39 7.33 25.49", "C 3.91 7.60 26.91", "C 4.97 8.24 27.81", "C 4.50 8.49 29.23", "C 5.56 9.12 30.13", "C 5.09 9.34 31.57", "H 0.73 3.40 10.69", "H 2.33 3.58 11.03", "H 2.41 1.16 11.65", "H 0.78 1.02 11.02", "H -0.10 2.48 12.86", "H 0.59 0.94 13.37", "H 2.13 3.60 13.55", "H 2.70 2.02 14.08", "H 0.83 1.92 15.76", "H 0.26 3.51 15.23", "H 2.51 4.50 15.83", "H 3.06 2.91 16.38", "H 1.26 2.91 18.15", "H 0.72 4.50 17.60", "H 3.00 5.44 18.11", "H 3.54 3.85 18.65", "H 1.27 5.48 19.93", "H 1.79 3.88 20.47", "H 4.10 4.79 20.93", "H 3.56 6.39 20.41", "H 1.84 6.43 22.25", "H 2.37 4.82 22.77", "H 4.68 5.73 23.22", "H 4.14 7.34 22.71", "H 2.97 5.75 25.07", "H 2.43 7.36 24.56", "H 4.73 8.27 25.03", "H 5.27 6.66 25.53", "H 3.56 6.66 27.37", "H 3.02 8.27 26.88", "H 5.86 7.58 27.83", "H 5.31 9.19 27.36", "H 4.16 7.53 29.68", "H 3.60 9.14 29.21", "H 6.46 8.49 30.12", "H 5.87 10.09 29.69", "H 4.82 8.38 32.04", "H 4.20 9.99 31.60", "H 5.87 9.81 32.19", "N 4.62 1.77 10.75", "C 5.02 1.67 12.17", "C 5.17 3.04 12.83", "C 5.64 2.89 14.28", "C 5.76 4.20 15.07", "C 6.18 3.95 16.51", "C 6.29 5.21 17.37", "C 6.69 4.92 18.81", "C 6.83 6.16 19.68", "C 7.23 5.85 21.13", "C 7.39 7.10 21.99", "C 7.81 6.79 23.43", "C 7.98 8.03 24.30", "C 8.41 7.71 25.73", "C 8.58 8.94 26.61", "C 9.01 8.60 28.04", "C 9.14 9.82 28.95", "C 9.53 9.47 30.39", "C 9.59 10.69 31.31", "H 5.27 2.51 10.36", "H 3.70 2.21 10.72", "H 6.00 1.17 12.23", "H 4.30 1.04 12.72", "H 5.90 3.64 12.25", "H 4.21 3.59 12.79", "H 6.62 2.38 14.29", "H 4.94 2.22 14.82", "H 4.79 4.73 15.05", "H 6.49 4.87 14.57", "H 7.15 3.42 16.52", "H 5.46 3.26 16.99", "H 5.33 5.76 17.35", "H 7.04 5.90 16.92", "H 7.64 4.35 18.83", "H 5.93 4.24 19.26", "H 7.59 6.84 19.23", "H 5.88 6.73 19.68", "H 6.47 5.19 21.58", "H 8.17 5.28 21.13", "H 8.15 7.77 21.53", "H 6.44 7.67 22.00", "H 7.05 6.12 23.89", "H 8.75 6.21 23.42", "H 7.04 8.60 24.32", "H 8.74 8.70 23.84", "H 9.36 7.14 25.71", "H 7.67 7.03 26.19", "H 7.63 9.50 26.64", "H 9.33 9.62 26.16", "H 8.27 7.90 28.48", "H 9.97 8.06 28.02", "H 8.17 10.37 28.96", "H 9.88 10.52 28.53", "H 8.81 8.74 30.79", "H 10.51 8.96 30.38", "H 8.60 11.17 31.38", "H 10.30 11.44 30.93", "H 9.90 10.42 32.33"]}, "run_times": ["rev-vdW-DF2 relaxation of a molecule in VASP, with the learned potential PET-MAD-S choosing the steps, 2 runs (58 atoms): 467 to 495 s each on 32 vCPUs (AMD EPYC).", "single points of a molecule in VASP, in rev-vdW-DF2, optB88-vdW, BEEF-vdW (58 atoms): 461 s on 32 vCPUs (AMD EPYC).", "single points of a molecule in VASP, in r²SCAN+rVV10 (58 atoms): 605 s on 32 vCPUs (AMD EPYC).", "search over packings with the learned potential PET-MAD-S and D3, 12 runs (56 to 170 atoms): 271 to 1,563 s each on 32 vCPUs (AMD EPYC, Intel Xeon).", "rev-vdW-DF2 relaxation in VASP, with the learned potential PET-MAD-S choosing the steps, 14 runs (54 to 170 atoms): 2,766 to 28,413 s each on 32 vCPUs (AMD EPYC, Intel Xeon).", "rev-vdW-DF2 relaxation in VASP, with the learned potential PET-MAD-S choosing the steps, 4 runs (36 atoms): 2,344 to 4,805 s each on 16 vCPUs (AMD EPYC).", "single points in VASP, in rev-vdW-DF2, optB88-vdW, BEEF-vdW, 7 runs (54 to 170 atoms): 3,465 to 15,173 s each on 32 vCPUs (AMD EPYC, Intel Xeon).", "single points in VASP, in r²SCAN+rVV10, 5 runs (36 to 152 atoms): 4,256 to 16,633 s each on 32 vCPUs (AMD EPYC).", "single points in VASP, in rev-vdW-DF2, with spin, 3 runs (94 to 170 atoms): 2,106 to 4,798 s each on 32 vCPUs (AMD EPYC).", "single points in VASP, in rev-vdW-DF2, optB88-vdW, BEEF-vdW, 2 runs (36 atoms): 5,122 to 5,223 s each on 16 vCPUs (AMD EPYC, Intel Xeon).", "single points in VASP, with no result as it ran out of memory: 4,799 s on 32 vCPUs (AMD EPYC).", "single points in VASP, in r²SCAN+rVV10 (170 atoms): 11,164 s on 60 vCPUs (AMD EPYC).", "search over packings with the learned potential PET-MAD-S and D3, 6 runs (46 to 94 atoms): 242 to 579 s each on 16 vCPUs (AMD EPYC)."]}